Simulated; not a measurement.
{"formula": "Sc2Pd6Ga", "space_group": "R-3m", "property": "Bader charges", "method": {"name": "r²SCAN, with Bader's analysis of the density", "program": "our DFT code", "known_error": "In our tests on over 100 crystals, our DFT code's and VASP's mean charges of an element differed by 0.01 e in the median, and by about 0.3 e at most, in perchlorates, where our DFT code's match a calculation with all the electrons."}, "notes": ["A Bader charge is not an oxidation state: in a salt it's usually smaller, and in an alloy it also counts how the atoms share the space.", "Our own script averages the atoms' charges, and gives any maximum of the density on a bond between two like atoms of a non-metal or metalloid to those atoms.", "Electrons between the atoms, as in an electride, count as an atom's unless the density has a maximum there."], "structure": {"cell": {"a": 5.528, "c": 17.157}, "sites": [["Sc", "6c", 0, 0, 0.2767], ["Pd", "18h", 0.1627, 0.8373, 0.5649], ["Ga", "3a", 0, 0, 0]], "relaxed_in": "r²SCAN", "starting_structure": "a guess, made by putting other elements into a known structure and scaling its cell"}, "values": {"mean_charges_e": {"Sc": 1.71, "Pd": -0.66, "Ga": 0.54}, "mean_basin_volumes_Å3": {"Sc": 11.6, "Pd": 19.4, "Ga": 11.8}}, "ground_state": {"method": "r²SCAN", "program": "our DFT code", "energy_above_hull_meV_per_atom": 134, "magnetic_order": "none"}, "run_times": {"this_property": ["Our DFT code, r²SCAN single point with Bader charges (9 atoms, 675 k-points): 29 s on 4 vCPUs (AMD EPYC)."]}}